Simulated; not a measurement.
{"material": "P-4m2 Ga₂AsP(100) [zincblende (110)] on Pnma MoO₃(100)", "family": "junctions of semiconductors and insulators", "design": {"substrate": "MoO3", "film": "Ga2AsP", "fit": 1}, "method": "One abrupt interface between two stoichiometric slabs in vacuum, at 0 K, with the film strained to the substrate. Indices are on the axes of each space group's standard setting. Each crystal was relaxed beforehand in r²SCAN+rVV10 in VASP. The learned potential PET-MAD ranked its faces and endings, and with D3 chose the arrangement, and but for magnetic metals and some other magnets set the film's thinning and inner displacements and each slab's far face, which DFT holds as they are. r²SCAN+rVV10 in our DFT code (PAW, 480 eV, dipole correction) relaxed up to 6 Å on each side of the interface, and the same atoms of each slab alone, for up to three pairs of endings. The values are those of the pair with the highest work of separation less the cost of its two cuts, which is the potential's less what the bare slabs gain in DFT. Band edges are those of the unstrained bulk crystals in HSE06, plus any spin–orbit shift from r²SCAN in VASP, lined up by the atoms' potentials in each slab's middle, and followed to the interface along any field there.", "check_against_measurements": {"summary": "The valence offsets were compared with published measurements on 103 pairs, whatever face was measured, and the conduction offsets on 40, many of them derived from measured gaps. They were 0.91 and 0.93 eV off (root mean square). Half of the valence offsets were within 0.38 eV, but 19 missed by over 1 eV, and the worst by 3.9 eV. Sorted afterwards, those with a face that is said to be made neutral by a partly filled plane, or with a warning of a field, did no better than predicting no change, and those with a gap of over 6 eV were about 1.2 eV off. The work and the dipole are unchecked. About a fifth of the library was added after this comparison: most of its magnets, ordered alloys and semimetals, every crystal of over 24 atoms, and those with Pr, Nd or a noble gas.", "properties": {"valence offset": {"bar": "missed, with a mean error in a change of 0.92 eV, against a bar of 0.35 and 1.76 for predicting no change", "least_change_taken_as_resolved": "0.95 eV"}, "conduction offset": {"bar": "missed, with a mean error in a change of 0.70 eV, against a bar of 0.35 and 1.42 for predicting no change", "least_change_taken_as_resolved": "0.95 eV"}}}, "warnings": ["Under this face, Ga₂AsP's ordered cell has planes with unlike shares of As and P, where a random alloy's are alike. So its bare levels and the values belong to this ordering and ending, and needn't be the alloy's.", "Ga₂AsP is a small ordered cell, which stands for a crystal whose mixed atoms are usually disordered. Its gap and band edges may differ from a random one's by a few tenths of an eV.", "Nothing tests how far the two crystals would react in time, or whether this interface could be grown. Other faces, endings or oxygen contents can give very different values."], "caution": "Some of these results are doubtful; see the notes after them.", "substrate": {"formula": "MoO3", "space_group": "Pnma", "lattice_lengths_A": [13.616, 3.687, 3.901], "face": "(100)", "cells_in_the_ending": 1, "outer_planes_before_relaxing": "O, MoO at 1.8 Å, O at 2.2 Å", "on_the_relaxed_bare_face": "each element's outermost atom lies at a depth of 0.0 Å for O and 1.7 Å for Mo", "hse06_gap_eV": 3.2, "r2scan_rvv10_gap_without_spin_orbit_coupling_eV": 2.25, "spin_orbit_coupling_included": true, "bare_ionisation_energy_eV": 9.53, "bare_electron_affinity_eV": 6.32}, "film": {"formula": "Ga2AsP", "space_group": "P-4m2", "lattice_lengths_A": [3.912, 3.912, 5.561], "face": "(100)", "cells_in_the_ending": 1, "outer_planes_before_relaxing": "GaP, GaAs at 2.0 Å", "on_the_relaxed_bare_face": "each element's outermost atom lies at a depth of 0.0 Å for P, 0.6 Å for Ga and 2.1 Å for As", "note": "The lattice lengths are the unstrained crystal's, and the bare levels the strained film's.", "hse06_gap_eV": 1.76, "r2scan_rvv10_gap_without_spin_orbit_coupling_eV": 1.45, "spin_orbit_coupling_included": true, "bare_ionisation_energy_eV": 5.39, "bare_electron_affinity_eV": 3.63}, "fit": "2 cells of Ga₂AsP(100) on 3 of MoO₃(100), with [010] along [001], in 43.2 Å² and 120 atoms; the film is strained by −0.3% and −0.5% in the plane and +0.3% along its normal", "values": {"valence_offset_eV": 2.94, "conduction_offset_eV": 1.5, "work_of_separation_J_per_m2": 0.48, "shortest_distance_across_A": 1.97, "interface_dipole_eV": -1.2, "alignment": "staggered (type II), with the lower conduction edge in MoO₃ and the higher valence edge in Ga₂AsP"}, "standard_errors": {"valence_offset_eV": 0.2, "conduction_offset_eV": 0.2, "interface_dipole_eV": 0.2}, "definitions": {"valence_offset_eV": "The film's valence edge less the substrate's.", "conduction_offset_eV": "The film's conduction edge less the substrate's.", "work_of_separation_J_per_m2": "The energy to part the interface into two relaxed slabs, with the film still strained.", "shortest_distance_across_A": "The shortest distance between an atom of the substrate and one of the film.", "interface_dipole_eV": "How far joining raises the film's levels against the substrate's, from where a common vacuum level puts them.", "standard_errors": "Rough allowances for tied endings, a field in a slab, charge in r²SCAN's bands or a semimetal's gap on the k-mesh. They aren't statistical, and leave out the method's own error."}, "search": ["the learned potential PET-MAD, with D3's dispersion, relaxed 32 placings of 2 pairs of endings, and has a work of separation of 0.56 J/m² for this one", "MoO₃ ends, before relaxing and in one cell of its face, in O, MoO at 1.8 Å, O at 2.2 Å", "Ga₂AsP ends, before relaxing and in one cell of its face, in GaP, GaAs at 2.0 Å", "Ga₂AsP's indices are on its ordered cell's axes, and its (100) is the (110) face of its parent zincblende"], "other_endings": ["in the same DFT with Ga₂AsP ending in GaAs, GaP at 2.0 Å, which ranks 0.11 J/m² behind: valence offset +2.91 eV, conduction offset +1.47 eV, dipole −1.25 eV and work of separation 0.38 J/m², with a bare ionisation energy of 5.36 eV for Ga₂AsP and Ga–O nearest across (its joined cell's furthest atom, of Ga, moved 0.53 Å; less sure, for charge in r²SCAN's own bands)"], "bonding": "shortest distance across 1.97 Å (Ga–O, the film's atom first); contacts within 1.17 times their covalent radii and 0.7 Å of both atoms' shortest: Ga–O 4.6 per nm² at 1.97–1.99 Å", "structure": {"cell_A": [[0.0, 3.901, 0.0], [-11.061, 0.0, 0.0], [0.0, 0.0, 57.6]], "symbols": "O Mo O O O O Mo O O Mo O O O O Mo O O Mo O O O O Mo O O Mo O O O O Mo O O Mo O O O O Mo O O Mo O O O O Mo O O Mo O O O O Mo O O Mo O O O O Mo O O Mo O O O O Mo O Ga As Ga P Ga As Ga P Ga As Ga P Ga As Ga P Ga As Ga P Ga As Ga P Ga As Ga P Ga As Ga P Ga As Ga P Ga As Ga P Ga As Ga P Ga As Ga P", "substrate_atoms": 72, "positions_from_the_learned_potential_A": [[-6.45, 0.11, 7.08], [-6.45, 0.28, 8.73], [-6.46, 2.02, 8.95], [-4.61, 3.89, 9.27], [-6.46, 0.0, 11.11], [-4.61, 1.88, 11.41], [-4.61, 3.61, 11.64], [-4.61, 3.77, 13.3], [-6.45, 1.82, 13.9], [-6.45, 1.65, 15.56], [-6.45, 3.82, 15.79], [-4.61, 1.95, 16.1], [-6.45, 1.95, 17.92], [-4.61, 0.08, 18.22], [-4.61, 2.25, 18.45], [-4.61, 2.08, 20.11], [-6.45, 0.13, 20.71], [-6.46, 0.3, 22.36], [-6.43, 2.03, 22.58], [-4.57, 0.0, 22.99], [-6.45, 3.9, 24.6], [-4.59, 1.88, 25.05], [-4.63, 3.6, 25.18], [-5.02, 3.81, 26.86], [-2.77, 0.11, 7.08], [-2.77, 0.28, 8.73], [-2.77, 2.02, 8.95], [-0.93, 3.89, 9.27], [-2.77, 0.0, 11.11], [-0.93, 1.88, 11.41], [-0.92, 3.61, 11.64], [-0.92, 3.77, 13.3], [-2.77, 1.82, 13.9], [-2.77, 1.65, 15.56], [-2.77, 3.82, 15.79], [-0.92, 1.95, 16.1], [-2.77, 1.95, 17.92], [-0.92, 0.08, 18.22], [-0.92, 2.25, 18.45], [-0.92, 2.08, 20.11], [-2.77, 0.13, 20.71], [-2.74, 0.28, 22.36], [-2.75, 2.01, 22.64], [-0.93, 3.89, 22.98], [-2.75, 3.9, 24.98], [-0.94, 1.88, 25.26], [-0.89, 3.6, 25.44], [-0.73, 3.79, 27.16], [-10.14, 0.11, 7.08], [-10.14, 0.28, 8.73], [-10.14, 2.02, 8.95], [-8.3, 3.89, 9.27], [-10.14, 0.0, 11.11], [-8.3, 1.88, 11.41], [-8.3, 3.61, 11.64], [-8.3, 3.77, 13.3], [-10.14, 1.82, 13.9], [-10.14, 1.65, 15.56], [-10.14, 3.82, 15.79], [-8.3, 1.95, 16.1], [-10.14, 1.95, 17.92], [-8.3, 0.08, 18.22], [-8.3, 2.25, 18.45], [-8.3, 2.08, 20.11], [-10.14, 0.13, 20.71], [-10.16, 0.28, 22.36], [-10.17, 2.02, 22.63], [-8.32, 0.01, 22.92], [-10.18, 3.9, 24.89], [-8.3, 1.87, 25.05], [-8.25, 3.62, 25.23], [-7.97, 3.79, 26.88], [-2.03, 1.87, 49.79], [-6.37, 3.82, 50.52], [-5.12, 3.83, 48.39], [-3.78, 1.88, 48.24], [-2.42, 1.87, 46.29], [-6.51, 3.82, 46.35], [-5.12, 3.83, 44.36], [-3.78, 1.87, 44.36], [-2.44, 1.85, 42.4], [-6.54, 3.8, 42.4], [-5.12, 3.83, 40.43], [-3.78, 1.87, 40.43], [-2.44, 1.85, 38.47], [-6.54, 3.8, 38.47], [-5.12, 3.83, 36.51], [-3.78, 1.87, 36.51], [-2.44, 1.85, 34.54], [-6.54, 3.8, 34.54], [-5.19, 3.81, 32.5], [-3.84, 1.86, 32.65], [-2.46, 1.87, 30.75], [-6.54, 3.81, 30.46], [-4.66, 3.82, 28.82], [-3.42, 1.87, 28.68], [-7.56, 1.87, 49.79], [-0.84, 3.82, 50.52], [-10.65, 3.83, 48.39], [-9.31, 1.88, 48.24], [-7.95, 1.87, 46.29], [-0.98, 3.82, 46.35], [-10.65, 3.83, 44.36], [-9.31, 1.87, 44.36], [-7.98, 1.85, 42.4], [-1.01, 3.8, 42.4], [-10.65, 3.83, 40.43], [-9.31, 1.87, 40.43], [-7.98, 1.85, 38.47], [-1.01, 3.8, 38.47], [-10.65, 3.83, 36.51], [-9.31, 1.87, 36.51], [-7.98, 1.85, 34.54], [-1.01, 3.8, 34.54], [-10.58, 3.81, 32.6], [-9.23, 1.86, 32.57], [-8.01, 1.85, 30.46], [-1.05, 3.82, 30.76], [-10.66, 3.8, 28.84], [-9.42, 1.85, 28.61]], "relaxed_positions_A": [[-6.45, 0.11, 7.08], [-6.45, 0.28, 8.73], [-6.46, 2.02, 8.95], [-4.61, 3.89, 9.27], [-6.46, 0.0, 11.11], [-4.61, 1.88, 11.41], [-4.61, 3.61, 11.64], [-4.61, 3.77, 13.3], [-6.45, 1.82, 13.9], [-6.45, 1.65, 15.56], [-6.45, 3.82, 15.79], [-4.61, 1.95, 16.1], [-6.45, 1.95, 17.92], [-4.61, 0.08, 18.22], [-4.61, 2.25, 18.45], [-4.61, 2.08, 20.11], [-6.45, 0.13, 20.71], [-6.46, 0.33, 22.36], [-6.44, 2.05, 22.55], [-4.58, 0.04, 22.94], [-6.47, 3.87, 24.56], [-4.59, 1.92, 25.05], [-4.65, 3.7, 25.18], [-5.05, 3.85, 26.85], [-2.77, 0.11, 7.08], [-2.77, 0.28, 8.73], [-2.77, 2.02, 8.95], [-0.93, 3.89, 9.27], [-2.77, 0.0, 11.11], [-0.93, 1.88, 11.41], [-0.92, 3.61, 11.64], [-0.92, 3.77, 13.3], [-2.77, 1.82, 13.9], [-2.77, 1.65, 15.56], [-2.77, 3.82, 15.79], [-0.92, 1.95, 16.1], [-2.77, 1.95, 17.92], [-0.92, 0.08, 18.22], [-0.92, 2.25, 18.45], [-0.92, 2.08, 20.11], [-2.77, 0.13, 20.71], [-2.75, 0.3, 22.37], [-2.75, 2.04, 22.59], [-0.94, 3.92, 22.98], [-2.74, 3.89, 24.85], [-0.91, 1.91, 25.18], [-0.9, 3.66, 25.3], [-0.7, 3.83, 27.04], [-10.14, 0.11, 7.08], [-10.14, 0.28, 8.73], [-10.14, 2.02, 8.95], [-8.3, 3.89, 9.27], [-10.14, 0.0, 11.11], [-8.3, 1.88, 11.41], [-8.3, 3.61, 11.64], [-8.3, 3.77, 13.3], [-10.14, 1.82, 13.9], [-10.14, 1.65, 15.56], [-10.14, 3.82, 15.79], [-8.3, 1.95, 16.1], [-10.14, 1.95, 17.92], [-8.3, 0.08, 18.22], [-8.3, 2.25, 18.45], [-8.3, 2.08, 20.11], [-10.14, 0.13, 20.71], [-10.15, 0.31, 22.37], [-10.18, 2.04, 22.58], [-8.31, 0.04, 22.85], [-10.16, 3.89, 24.7], [-8.33, 1.89, 25.01], [-8.27, 3.68, 25.21], [-8.04, 3.81, 26.86], [-1.95, 1.89, 49.74], [-6.29, 3.84, 50.47], [-5.04, 3.84, 48.34], [-3.7, 1.89, 48.19], [-2.34, 1.89, 46.24], [-6.43, 3.84, 46.3], [-5.04, 3.84, 44.31], [-3.7, 1.89, 44.31], [-2.36, 1.87, 42.34], [-6.46, 3.82, 42.35], [-5.04, 3.84, 40.38], [-3.7, 1.89, 40.38], [-2.36, 1.87, 38.42], [-6.46, 3.82, 38.42], [-5.04, 3.84, 36.46], [-3.7, 1.89, 36.46], [-2.36, 1.87, 34.49], [-6.46, 3.82, 34.49], [-5.12, 3.82, 32.46], [-3.76, 1.87, 32.58], [-2.4, 1.88, 30.65], [-6.49, 3.82, 30.4], [-4.61, 3.83, 28.79], [-3.36, 1.88, 28.58], [-7.48, 1.89, 49.74], [-0.76, 3.84, 50.47], [-10.57, 3.84, 48.34], [-9.23, 1.89, 48.19], [-7.87, 1.89, 46.24], [-0.9, 3.84, 46.3], [-10.57, 3.84, 44.31], [-9.23, 1.89, 44.31], [-7.89, 1.87, 42.34], [-0.93, 3.82, 42.35], [-10.57, 3.84, 40.38], [-9.23, 1.89, 40.38], [-7.89, 1.87, 38.42], [-0.93, 3.82, 38.42], [-10.57, 3.84, 36.46], [-9.23, 1.89, 36.46], [-7.89, 1.87, 34.49], [-0.93, 3.82, 34.49], [-10.5, 3.83, 32.56], [-9.18, 1.87, 32.53], [-7.97, 1.87, 30.45], [-0.97, 3.83, 30.71], [-10.69, 3.82, 28.69], [-9.46, 1.87, 28.63]], "largest_force_eV_per_A": 0.079}, "notes_on_the_results": {"warnings": ["In r²SCAN's narrower gaps the two crystals' bands overlap, so charge that passes between them may make the offsets too small."]}, "run_times": ["structure search with the learned potential PET-MAD and D3 (120 atoms): 313 s on 16 vCPUs (AMD EPYC).", "r²SCAN+rVV10 potentials and edges of a bulk crystal in our DFT code, 2 runs (4 to 16 atoms): 6 to 7 s each on 16 vCPUs (AMD EPYC, Intel Xeon).", "HSE06 band edges of a bulk crystal in our DFT code, 2 runs (4 to 16 atoms): 6 to 13 s each on 16 vCPUs (AMD EPYC, Intel Xeon).", "r²SCAN+rVV10 relaxation of a slab in our DFT code, 5 runs (48 to 120 atoms): 45 to 439 s each on 16 vCPUs (AMD EPYC).", "r²SCAN+rVV10 single point of a slab in our DFT code, 5 runs (48 to 120 atoms): 28 to 109 s each on 16 vCPUs (AMD EPYC)."]}